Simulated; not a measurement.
{"property": "segregation of a dopant, solute or vacancy to a planar fault", "host": "CdTe", "host_structure": "zinc-blende", "fault": "coherent twin boundary on (1 1 1)", "guest": "N on a site of Te, at a charge of −1", "series": ["Guests on sites of Te at the coherent twin boundary on (1 1 1) in zinc-blende CdTe"], "definition": "A segregation energy is that of the cell with the guest at a site, less that with it at the reference, 9.0 Å from the fault's middle. A negative one means that the fault binds the guest. The twin is a rotated one, which keeps the crystal's polarity. The cell has a uniform background of opposite charge, and no free carriers. The record is for this charge alone, which needn't be the stable one. The fault is polar: in r²SCAN an electron's potential energy steps by +0.008 eV across it, as the height rises towards the cation face. So a negative guest lies 0.008 eV higher anywhere above the fault, until free carriers screen the step. Its energies are shifted to count from the crystal on the other side, with the repeated cell's own field taken out. Every method takes r²SCAN's step, so they agree more than they otherwise would.", "method": "r²SCAN, with plane waves and PAW, in a fixed periodic cell of 240 sites, in which the faults lie 19 Å apart and the guest 16.1 Å from its images. The learned potential PET-MAD, which knows no charge, relaxed 20 starts, with the guest or its neighbours pushed off each site. r²SCAN relaxed every atom, from each ideal site, shaken and without symmetry. The plane waves faded out smoothly about a cutoff of 510 eV, with Gaussian smearing of 0.01 eV, and energies are taken to zero width. The k-mesh was 2×2×1, shifted off Γ. The DFT code's search for lower electronic states ran on each final structure, and included magnetic ones. HSE06 and PBEsol repeated the main sites as single points on r²SCAN's structures, at 480 and 480 eV. The structures were scaled by 0.990 for PBEsol, which brings the pure host to that functional's own volume. There is no spin–orbit coupling, and no vibration or temperature. Neighbours are listed out to 3.46 Å, or to 1.22 times the nearest one's distance if that is more.", "known_errors": "No segregation energy has been checked against a measurement. Wider or longer cells moved ten guests' energies by 0.003 eV (3%) on average, and at most by 0.019. A search with about three times the starts, and harder shakes, changed one of 32 cases drawn at random by over 0.01 eV: an interstitial H, by 0.08. None of those guests had a lone pair.", "segregation_energy_on_the_site_nearest_the_fault's_middle_eV": {"r2SCAN": 0.018, "HSE06": 0.012, "PBEsol": 0.017}, "agreement": "The methods agree on the sign. They span 0.006, or 38% of their mean size.", "lowest_site_near_the_fault": {"height_ang": 5.21, "segregation_energy_eV": {"r2SCAN": 0.009, "HSE06": 0.009, "PBEsol": 0.008}}, "sites": [{"height_ang": 1.42, "segregation_energy_eV": {"r2SCAN": 0.018, "HSE06": 0.012, "PBEsol": 0.017}, "r2SCAN": {"without_the_guest": {"stacking": "hexagonal", "neighbours_ang": "4 Cd at 2.841", "bader_charge_e": -0.62}, "neighbours_ang": "4 Cd at 2.190", "move_off_the_site_ang": 0.0, "bader_charge_e": -1.33, "gap_on_a_mesh_that_misses_the_band_edges_eV": 1.62}}, {"height_ang": -2.37, "segregation_energy_eV": {"r2SCAN": 0.012, "HSE06": 0.01, "PBEsol": 0.012}, "r2SCAN": {"without_the_guest": {"stacking": "cubic", "neighbours_ang": "4 Cd at 2.841", "bader_charge_e": -0.62}, "neighbours_ang": "4 Cd at 2.189", "move_off_the_site_ang": 0.01, "bader_charge_e": -1.32, "gap_on_a_mesh_that_misses_the_band_edges_eV": 1.62}}, {"height_ang": 5.21, "segregation_energy_eV": {"r2SCAN": 0.009, "HSE06": 0.009, "PBEsol": 0.008}, "r2SCAN": {"without_the_guest": {"stacking": "cubic", "neighbours_ang": "4 Cd at 2.840", "bader_charge_e": -0.62}, "neighbours_ang": "4 Cd at 2.189", "move_off_the_site_ang": 0.0, "bader_charge_e": -1.32, "gap_on_a_mesh_that_misses_the_band_edges_eV": 1.62}}, {"height_ang": -6.16, "segregation_energy_eV": {"r2SCAN": 0.0}, "r2SCAN": {"without_the_guest": {"stacking": "cubic", "neighbours_ang": "4 Cd at 2.840", "bader_charge_e": -0.62}, "neighbours_ang": "4 Cd at 2.189", "move_off_the_site_ang": 0.0, "bader_charge_e": -1.32, "gap_on_a_mesh_that_misses_the_band_edges_eV": 1.62}}, {"height_ang": 8.99, "role": "the reference", "stands_at_eV": 0.008, "r2SCAN": {"without_the_guest": {"stacking": "cubic", "neighbours_ang": "4 Cd at 2.840", "bader_charge_e": -0.62}, "neighbours_ang": "4 Cd at 2.189", "move_off_the_site_ang": 0.0, "bader_charge_e": -1.32, "gap_on_a_mesh_that_misses_the_band_edges_eV": 1.62}}], "clean_fault_r2SCAN": {"energy_mJ_per_m2": 4.6, "expansion_along_the_normal_ang": 0.01, "volume_for_each_site_ang3": 35.27}, "perfect_crystal_r2SCAN": {"space_group": "F-43m (216)", "unstrained_cell_to_which_the_indices_refer": {"a_ang": 6.558, "b_ang": 6.558, "c_ang": 6.558, "alpha": 90.0, "beta": 90.0, "gamma": 90.0}, "bulk_modulus_at_fixed_shape_and_sites_GPa": 40, "unstrained_gap_eV": 1.17}, "structures_r2SCAN": {"about": "The atoms are those nearest the guest, in Å from it, with z along the fault's normal.", "cell_ang": [[13.911, -8.031, 0.0], [0.0, 16.063, 0.0], [0.0, 0.0, 37.88]], "at_a_height_of_1.42_ang": ["N 0.000 0.000 0.000", "Cd 1.790 1.034 0.722", "Cd -0.001 0.001 -2.190", "Cd -0.001 -2.067 0.722", "Cd -1.790 1.034 0.723", "Te 0.000 -2.558 -3.658", "Te 2.216 1.279 -3.658", "Te 2.262 1.306 3.621", "Te 0.000 -2.612 3.621", "Te -2.216 1.280 -3.658", "Te -2.262 1.306 3.621", "Te 2.261 3.871 0.038", "Te 4.483 0.023 0.038", "Te -2.221 -3.894 0.038", "Te 2.221 -3.894 0.038", "Te -4.483 0.024 0.039", "Te -2.262 3.870 0.038"], "at_the_reference": ["N 0.000 0.000 0.000", "Cd 0.000 0.000 -2.187", "Cd 1.790 1.034 0.721", "Cd -0.001 -2.067 0.722", "Cd -1.790 1.034 0.722", "Te -2.211 -1.277 -3.656", "Te 2.212 -1.277 -3.656", "Te 0.001 2.554 -3.656", "Te 2.261 1.307 3.619", "Te -0.001 -2.612 3.619", "Te -2.263 1.306 3.619", "Te 2.215 -3.898 0.033", "Te -4.483 0.030 0.033", "Te 2.268 3.868 0.033", "Te 4.483 0.031 0.033", "Te -2.216 -3.898 0.033", "Te -2.268 3.868 0.033"]}, "run_times": ["r²SCAN relaxation of the perfect crystal, in the DFT code (2 atoms): 9 s on 8 vCPUs (AMD EPYC).", "r²SCAN relaxation of a fault, with single points of it and of the perfect crystal, in the DFT code, 2 runs (20 to 36 atoms): 92 to 257 s each on 16 vCPUs (AMD EPYC).", "a search of a guest's sites and forms on the learned potential PET-MAD (240 atoms): 120 s on 16 vCPUs (Intel Xeon).", "r²SCAN runs of the wide cell without a guest, in the DFT code, 2 runs (240 atoms): 204 to 356 s each on 16 vCPUs (AMD EPYC, Intel Xeon).", "r²SCAN relaxation and single point of a guest at one site, in the DFT code, 3 runs (240 atoms): 54 to 55 s each on one H100.", "r²SCAN relaxation and single point of a guest at one site, in the DFT code, 2 runs (240 atoms): 918 to 1,672 s each on 32 vCPUs (AMD EPYC, Intel Xeon).", "HSE06 single points on r²SCAN's structures, in the DFT code (240 atoms): 426 s on one H100.", "PBEsol search for the perfect crystal's volume, in the DFT code (2 atoms): 4 s on 8 vCPUs (AMD EPYC).", "PBEsol single points on r²SCAN's structures, in the DFT code, 4 runs (240 atoms): 23 to 24 s each on one H100."]}